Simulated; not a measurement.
{"material": "Pm-3m CoGa(110) on P6₃mc BeO(10-10)", "family": "metals on semiconductors and insulators", "design": {"substrate": "BeO", "film": "CoGa", "fit": 1}, "method": "One abrupt interface between two stoichiometric slabs in vacuum, at 0 K, with the film strained to the substrate. Indices are on the axes of each space group's standard setting. Each crystal was relaxed beforehand in r²SCAN+rVV10 in VASP. The learned potential PET-MAD ranked its faces and endings, and with D3 chose the arrangement, and but for magnetic metals and some other magnets set the film's thinning and inner displacements and each slab's far face, which DFT holds as they are. r²SCAN+rVV10 in our DFT code (PAW, 480 eV, dipole correction) relaxed up to 6 Å on each side of the interface, and the same atoms of each slab alone, for up to three pairs of endings. The values are those of the pair with the highest work of separation less the cost of its two cuts, which is the potential's less what the bare slabs gain in DFT. Band edges are those of the unstrained bulk crystals in HSE06, plus any spin–orbit shift from r²SCAN in VASP, lined up by the atoms' potentials in each slab's middle, and followed to the interface along any field there.", "check_against_measurements": {"summary": "The barriers were compared with published measurements on 249 pairs, whatever face was measured and with a pair's two barriers related by its measured gap, and were 0.45 eV off for electrons and 0.53 for holes (root mean square), with the largest misses on wide gaps. Their differences between two substrates under one metal beat predicting none, though for electrons only narrowly without the gaps of over 5 eV, but those between two metals on one substrate didn't: they were 0.44 eV off against 0.38, though 70% of those measured at 0.2 eV or more had the right sign. The works were compared with those of 62 pairs, mostly from liquid drops on ceramics or glass and then raised by 28% (the median by which the solid metals' calculated surface energies exceed their liquids' measured surface tensions), and were 0.76 J/m² too high on average, most of all on nitrides, SiC and diamond, and their differences were worse than predicting none (1.04 against 0.54 J/m²). The dipole is unchecked. Where two metals' barriers were calculated to differ by 0.65 eV or more, the measured difference was typically a third of that, so a ranking of metals is the calculation's, and may not hold in real contacts. The 25 electron barriers that were calculated at 0.6 eV or less, with 1.5 eV or more for holes, were 0.5 eV too low on average. About a fifth of the library was added after this comparison: most of its magnets, ordered alloys and semimetals, every crystal of over 24 atoms, and those with Pr, Nd or a noble gas. Eleven electron barriers with those metals, seven of them Cr's, were then 0.77 eV off, or 0.43 without Cr on BN, which was 2.2 eV too low. Three more were stopped unfinished.", "properties": {"electron barrier": {"bar": "missed, with an error in a change of substrate of 0.63 eV, against a bar of 0.40 and 1.31 for predicting no change", "least_change_taken_as_resolved": "0.65 eV"}, "hole barrier": {"bar": "missed, with an error in a change of substrate of 0.80 eV, against a bar of 0.40 and 1.71 for predicting no change", "least_change_taken_as_resolved": "0.8 eV"}}, "failed": {"a barrier's change between two metals on one substrate": "an error of 0.44 eV, against a bar of 0.40 and 0.38 for predicting no change", "work of separation": "an error in a change of 1.04 J/m², against a bar of 0.45 and 0.54 for predicting no change"}}, "known_limit": "Against measurements of liquid metals on crystals with a gap, this method's works of separation did worse than predicting no change. They are those of ideal, clean faces, and can be many times the measured ones, above all on diamond, SiC and nitrides.", "warnings": ["CoGa is taken to have no magnetic order, and so has no spin here, whether or not r²SCAN would give it a moment.", "Nothing tests how far the two crystals would react in time, or whether this interface could be grown. Other faces, endings or oxygen contents can give very different values."], "substrate": {"formula": "BeO", "space_group": "P6_3mc", "lattice_lengths_A": [2.689, 2.689, 4.366], "face": "(10-10)", "cells_in_the_ending": 1, "outer_planes_before_relaxing": "BeO, BeO at 0.8 Å, BeO at 2.3 Å", "on_the_relaxed_bare_face": "each element's outermost atom lies at a depth of 0.0 Å for O and 0.2 Å for Be", "hse06_gap_eV": 9.59, "r2scan_rvv10_gap_without_spin_orbit_coupling_eV": 8.51, "spin_orbit_coupling_included": false, "bare_ionisation_energy_eV": 8.47, "bare_electron_affinity_eV": -1.13}, "film": {"formula": "CoGa", "space_group": "Pm-3m", "lattice_lengths_A": [2.836, 2.836, 2.836], "face": "(110)", "cells_in_the_ending": 1, "outer_planes_before_relaxing": "CoGa, CoGa at 2.0 Å", "on_the_relaxed_bare_face": "each element's outermost atom lies at a depth of 0.0 Å for Ga and 0.3 Å for Co", "note": "The lattice lengths are the unstrained crystal's, and the bare levels the strained film's.", "bare_work_function_eV": 5.0}, "fit": "6 cells of CoGa(110) on 6 of BeO(10-10), with [1-10] along [1-210], in 70.4 Å² and 240 atoms; the film is strained by +2.6% and +0.6% in the plane and −1.3% along its normal", "values": {"electron_barrier_eV": 5.14, "hole_barrier_eV": 4.46, "work_of_separation_J_per_m2": 0.58, "shortest_distance_across_A": 2.22, "interface_dipole_eV": 0.99}, "standard_errors": {}, "definitions": {"electron_barrier_eV": "The substrate's conduction edge less the Fermi level.", "hole_barrier_eV": "The Fermi level less the substrate's valence edge.", "work_of_separation_J_per_m2": "The energy to part the interface into two relaxed slabs, with the film still strained.", "shortest_distance_across_A": "The shortest distance between an atom of the substrate and one of the film.", "interface_dipole_eV": "How far joining raises the film's levels against the substrate's, from where a common vacuum level puts them."}, "search": ["the learned potential PET-MAD, with D3's dispersion, relaxed 32 placings, and has a work of separation of 0.96 J/m² for this one", "BeO ends, before relaxing and in one cell of its face, in BeO, BeO at 0.8 Å, BeO at 2.3 Å", "CoGa ends, before relaxing and in one cell of its face, in CoGa, CoGa at 2.0 Å"], "other_endings": [], "bonding": "shortest distance across 2.22 Å (Co–O, the film's atom first); contacts within 1.17 times their covalent radii and 0.7 Å of both atoms' shortest: Co–O 2.8 per nm² at 2.22 Å, Ga–Be 1.4 per nm² at 2.51 Å, Co–Be 5.7 per nm² at 2.51–2.55 Å", "structure": {"cell_A": [[8.066, 0.0, 0.0], [0.0, 8.732, 0.0], [0.0, 0.0, 40.32]], "symbols": "Be O Be O Be O Be O Be O Be O Be O Be O Be O Be O Be O Be O Be O Be O Be O Be O Be O Be O Be O Be O Be O Be O Be O Be O Be O Be O Be O Be O Be O Be O Be O Be O Be O Be O Be O Be O Be O Be O Be O Be O Be O Be O Be O Be O Be O Be O Be O Be O Be O Be O Be O Be O Be O Be O Be O Be O Be O Be O Be O Be O Be O Be O Be O Be O Be O Be O Be O Be O Be O Be O Be O Be O Be O Be O Be O Be O Be O Be O Be O Be O Be O Be O Be O Be O Co Ga Co Ga Co Ga Co Ga Co Ga Co Ga Co Ga Co Ga Co Ga Co Ga Co Ga Co Ga Co Ga Co Ga Co Ga Co Ga Co Ga Co Ga Co Ga Co Ga Co Ga Co Ga Co Ga Co Ga Co Ga Co Ga Co Ga Co Ga Co Ga Co Ga Co Ga Co Ga Co Ga Co Ga Co Ga Co Ga", "substrate_atoms": 168, "positions_from_the_learned_potential_A": [[2.69, 4.23, 6.95], [2.69, 2.74, 6.73], [1.34, 2.2, 7.36], [1.34, 0.54, 7.42], [1.34, 4.35, 9.05], [1.34, 2.72, 9.02], [2.69, 2.19, 9.77], [2.69, 0.54, 9.78], [2.69, 4.37, 11.33], [2.69, 2.72, 11.33], [1.34, 2.18, 12.11], [1.34, 0.53, 12.11], [1.34, 4.37, 13.66], [1.34, 2.72, 13.66], [2.69, 2.18, 14.44], [2.69, 0.53, 14.44], [2.69, 4.37, 15.99], [2.69, 2.72, 15.99], [1.34, 2.18, 16.76], [1.34, 0.53, 16.76], [1.35, 4.37, 18.3], [1.36, 2.72, 18.33], [0.02, 2.17, 19.04], [0.01, 0.54, 19.07], [2.69, 4.39, 20.72], [2.69, 2.72, 20.73], [1.32, 2.1, 21.37], [1.31, 0.5, 21.43], [2.69, 8.59, 6.95], [2.69, 7.11, 6.73], [1.34, 6.56, 7.36], [1.34, 4.9, 7.42], [1.34, 8.72, 9.05], [1.34, 7.09, 9.02], [2.69, 6.56, 9.77], [2.69, 4.9, 9.78], [2.69, 8.73, 11.33], [2.69, 7.08, 11.33], [1.34, 6.55, 12.11], [1.34, 4.9, 12.11], [1.34, 8.73, 13.66], [1.34, 7.08, 13.66], [2.69, 6.55, 14.44], [2.69, 4.9, 14.44], [2.69, 8.73, 15.99], [2.69, 7.08, 15.99], [1.34, 6.55, 16.76], [1.34, 4.9, 16.76], [1.35, 0.01, 18.31], [1.35, 7.09, 18.32], [0.0, 6.54, 19.03], [0.01, 4.91, 19.07], [2.69, 8.73, 20.69], [2.69, 7.1, 20.67], [1.31, 6.54, 21.28], [1.31, 4.99, 21.43], [5.38, 4.23, 6.95], [5.38, 2.74, 6.73], [4.03, 2.2, 7.36], [4.03, 0.54, 7.42], [4.03, 4.35, 9.05], [4.03, 2.72, 9.02], [5.38, 2.19, 9.77], [5.38, 0.54, 9.78], [5.38, 4.37, 11.33], [5.38, 2.72, 11.33], [4.03, 2.18, 12.11], [4.03, 0.53, 12.11], [4.03, 4.37, 13.66], [4.03, 2.72, 13.66], [5.38, 2.18, 14.44], [5.38, 0.53, 14.44], [5.38, 4.37, 15.99], [5.38, 2.72, 15.99], [4.03, 2.18, 16.76], [4.03, 0.53, 16.76], [4.03, 4.37, 18.3], [4.02, 2.72, 18.33], [2.69, 2.18, 19.09], [2.69, 0.54, 19.12], [5.36, 4.38, 20.63], [5.35, 2.74, 20.63], [4.06, 2.1, 21.37], [4.06, 0.5, 21.43], [5.38, 8.59, 6.95], [5.38, 7.11, 6.73], [4.03, 6.56, 7.36], [4.03, 4.9, 7.42], [4.03, 8.72, 9.05], [4.03, 7.09, 9.02], [5.38, 6.56, 9.77], [5.38, 4.9, 9.78], [5.38, 8.73, 11.33], [5.38, 7.08, 11.33], [4.03, 6.55, 12.11], [4.03, 4.9, 12.11], [4.03, 8.73, 13.66], [4.03, 7.08, 13.66], [5.38, 6.55, 14.44], [5.38, 4.9, 14.44], [5.38, 8.73, 15.99], [5.38, 7.08, 15.99], [4.03, 6.55, 16.76], [4.03, 4.9, 16.76], [4.03, 0.01, 18.31], [4.02, 7.09, 18.32], [2.69, 6.54, 19.06], [2.69, 4.9, 19.13], [5.39, 0.01, 20.64], [5.4, 7.1, 20.61], [4.06, 6.54, 21.29], [4.07, 4.98, 21.43], [8.06, 4.23, 6.95], [8.06, 2.74, 6.73], [6.72, 2.2, 7.36], [6.72, 0.54, 7.42], [6.72, 4.35, 9.05], [6.72, 2.72, 9.02], [8.07, 2.19, 9.77], [8.07, 0.54, 9.78], [8.07, 4.37, 11.33], [8.07, 2.72, 11.33], [6.72, 2.18, 12.11], [6.72, 0.53, 12.11], [6.72, 4.37, 13.66], [6.72, 2.72, 13.66], [8.07, 2.18, 14.44], [8.07, 0.53, 14.44], [8.07, 4.37, 15.99], [8.07, 2.72, 15.99], [6.72, 2.18, 16.76], [6.72, 0.53, 16.76], [6.72, 4.37, 18.3], [6.72, 2.72, 18.33], [5.36, 2.17, 19.04], [5.37, 0.54, 19.07], [0.02, 4.38, 20.63], [0.03, 2.74, 20.63], [6.72, 2.17, 21.17], [6.72, 0.63, 21.31], [8.06, 8.59, 6.95], [8.06, 7.11, 6.73], [6.72, 6.56, 7.36], [6.72, 4.9, 7.42], [6.72, 8.72, 9.05], [6.72, 7.09, 9.02], [8.07, 6.56, 9.77], [8.07, 4.9, 9.78], [8.07, 8.73, 11.33], [8.07, 7.08, 11.33], [6.72, 6.55, 12.11], [6.72, 4.9, 12.11], [6.72, 8.73, 13.66], [6.72, 7.08, 13.66], [8.07, 6.55, 14.44], [8.07, 4.9, 14.44], [8.07, 8.73, 15.99], [8.07, 7.08, 15.99], [6.72, 6.55, 16.76], [6.72, 4.9, 16.76], [6.72, 0.0, 18.3], [6.72, 7.09, 18.31], [5.37, 6.54, 19.03], [5.37, 4.91, 19.07], [8.05, 0.02, 20.64], [8.05, 7.1, 20.61], [6.72, 6.44, 21.19], [6.72, 4.88, 21.31], [6.72, 2.65, 33.33], [4.71, 4.1, 33.59], [4.71, 2.65, 31.43], [6.72, 4.1, 31.46], [6.73, 2.65, 29.48], [4.71, 4.1, 29.5], [4.71, 2.65, 27.54], [6.72, 4.11, 27.52], [6.72, 2.65, 25.61], [4.71, 4.13, 25.56], [4.74, 2.64, 23.74], [6.72, 4.11, 23.4], [2.69, 2.65, 33.33], [0.67, 4.1, 33.59], [0.67, 2.65, 31.43], [2.69, 4.1, 31.46], [2.69, 2.65, 29.48], [0.68, 4.1, 29.5], [0.67, 2.65, 27.54], [2.69, 4.12, 27.55], [2.69, 2.65, 25.7], [0.67, 4.13, 25.56], [0.63, 2.64, 23.74], [2.69, 3.98, 23.62], [6.72, 5.56, 33.33], [4.71, 7.01, 33.59], [4.71, 5.56, 31.43], [6.72, 7.01, 31.46], [6.73, 5.56, 29.48], [4.71, 7.01, 29.5], [4.72, 5.58, 27.51], [6.72, 7.01, 27.49], [6.72, 5.54, 25.51], [4.7, 7.01, 25.45], [4.6, 5.46, 23.48], [6.72, 7.04, 23.59], [2.69, 5.56, 33.33], [0.67, 7.01, 33.59], [0.67, 5.56, 31.43], [2.69, 7.01, 31.46], [2.69, 5.56, 29.48], [0.68, 7.01, 29.5], [0.66, 5.58, 27.51], [2.69, 7.01, 27.52], [2.69, 5.55, 25.6], [0.68, 7.01, 25.45], [0.77, 5.46, 23.49], [2.69, 7.02, 23.61], [6.72, 8.47, 33.33], [4.71, 1.19, 33.59], [4.71, 8.47, 31.43], [6.72, 1.19, 31.46], [6.73, 8.47, 29.48], [4.71, 1.19, 29.5], [4.72, 8.44, 27.51], [6.72, 1.19, 27.52], [6.72, 8.47, 25.53], [4.71, 1.17, 25.57], [4.6, 8.57, 23.52], [6.72, 1.15, 23.47], [2.69, 8.47, 33.33], [0.67, 1.19, 33.59], [0.67, 8.47, 31.43], [2.69, 1.19, 31.46], [2.69, 8.47, 29.48], [0.68, 1.19, 29.5], [0.66, 8.45, 27.52], [2.69, 1.17, 27.55], [2.69, 8.47, 25.61], [0.67, 1.17, 25.57], [0.77, 8.57, 23.52], [2.69, 1.3, 23.67]], "relaxed_positions_A": [[2.69, 4.23, 6.95], [2.69, 2.74, 6.73], [1.34, 2.2, 7.36], [1.34, 0.54, 7.42], [1.34, 4.35, 9.05], [1.34, 2.72, 9.02], [2.69, 2.19, 9.77], [2.69, 0.54, 9.78], [2.69, 4.37, 11.33], [2.69, 2.72, 11.33], [1.34, 2.18, 12.11], [1.34, 0.53, 12.11], [1.34, 4.37, 13.66], [1.34, 2.72, 13.66], [2.69, 2.18, 14.44], [2.69, 0.53, 14.44], [2.69, 4.37, 15.99], [2.69, 2.72, 15.99], [1.34, 2.18, 16.76], [1.34, 0.53, 16.76], [1.35, 4.37, 18.32], [1.36, 2.72, 18.32], [0.02, 2.18, 19.06], [0.01, 0.54, 19.07], [2.69, 4.39, 20.75], [2.69, 2.72, 20.74], [1.31, 2.11, 21.46], [1.31, 0.5, 21.43], [2.69, 8.59, 6.95], [2.69, 7.11, 6.73], [1.34, 6.56, 7.36], [1.34, 4.9, 7.42], [1.34, 8.72, 9.05], [1.34, 7.09, 9.02], [2.69, 6.56, 9.77], [2.69, 4.9, 9.78], [2.69, 8.73, 11.33], [2.69, 7.08, 11.33], [1.34, 6.55, 12.11], [1.34, 4.9, 12.11], [1.34, 8.73, 13.66], [1.34, 7.08, 13.66], [2.69, 6.55, 14.44], [2.69, 4.9, 14.44], [2.69, 8.73, 15.99], [2.69, 7.08, 15.99], [1.34, 6.55, 16.76], [1.34, 4.9, 16.76], [1.35, 0.01, 18.32], [1.35, 7.08, 18.32], [0.0, 6.54, 19.05], [0.01, 4.9, 19.07], [2.69, 8.74, 20.72], [2.69, 7.1, 20.67], [1.32, 6.53, 21.3], [1.31, 4.99, 21.43], [5.38, 4.23, 6.95], [5.38, 2.74, 6.73], [4.03, 2.2, 7.36], [4.03, 0.54, 7.42], [4.03, 4.35, 9.05], [4.03, 2.72, 9.02], [5.38, 2.19, 9.77], [5.38, 0.54, 9.78], [5.38, 4.37, 11.33], [5.38, 2.72, 11.33], [4.03, 2.18, 12.11], [4.03, 0.53, 12.11], [4.03, 4.37, 13.66], [4.03, 2.72, 13.66], [5.38, 2.18, 14.44], [5.38, 0.53, 14.44], [5.38, 4.37, 15.99], [5.38, 2.72, 15.99], [4.03, 2.18, 16.76], [4.03, 0.53, 16.76], [4.02, 4.37, 18.32], [4.02, 2.72, 18.32], [2.69, 2.19, 19.13], [2.69, 0.54, 19.12], [5.36, 4.37, 20.66], [5.35, 2.73, 20.63], [4.07, 2.11, 21.46], [4.07, 0.5, 21.43], [5.38, 8.59, 6.95], [5.38, 7.11, 6.73], [4.03, 6.56, 7.36], [4.03, 4.9, 7.42], [4.03, 8.72, 9.05], [4.03, 7.09, 9.02], [5.38, 6.56, 9.77], [5.38, 4.9, 9.78], [5.38, 8.73, 11.33], [5.38, 7.08, 11.33], [4.03, 6.55, 12.11], [4.03, 4.9, 12.11], [4.03, 8.73, 13.66], [4.03, 7.08, 13.66], [5.38, 6.55, 14.44], [5.38, 4.9, 14.44], [5.38, 8.73, 15.99], [5.38, 7.08, 15.99], [4.03, 6.55, 16.76], [4.03, 4.9, 16.76], [4.02, 0.01, 18.32], [4.02, 7.08, 18.32], [2.69, 6.54, 19.08], [2.69, 4.9, 19.13], [5.39, 0.02, 20.66], [5.39, 7.1, 20.61], [4.06, 6.53, 21.3], [4.07, 4.99, 21.43], [8.06, 4.23, 6.95], [8.06, 2.74, 6.73], [6.72, 2.2, 7.36], [6.72, 0.54, 7.42], [6.72, 4.35, 9.05], [6.72, 2.72, 9.02], [8.07, 2.19, 9.77], [8.07, 0.54, 9.78], [8.07, 4.37, 11.33], [8.07, 2.72, 11.33], [6.72, 2.18, 12.11], [6.72, 0.53, 12.11], [6.72, 4.37, 13.66], [6.72, 2.72, 13.66], [8.07, 2.18, 14.44], [8.07, 0.53, 14.44], [8.07, 4.37, 15.99], [8.07, 2.72, 15.99], [6.72, 2.18, 16.76], [6.72, 0.53, 16.76], [6.72, 4.37, 18.32], [6.72, 2.72, 18.32], [5.36, 2.18, 19.06], [5.37, 0.54, 19.07], [0.02, 4.37, 20.66], [0.03, 2.73, 20.63], [6.72, 2.15, 21.18], [6.72, 0.62, 21.3], [8.06, 8.59, 6.95], [8.06, 7.11, 6.73], [6.72, 6.56, 7.36], [6.72, 4.9, 7.42], [6.72, 8.72, 9.05], [6.72, 7.09, 9.02], [8.07, 6.56, 9.77], [8.07, 4.9, 9.78], [8.07, 8.73, 11.33], [8.07, 7.08, 11.33], [6.72, 6.55, 12.11], [6.72, 4.9, 12.11], [6.72, 8.73, 13.66], [6.72, 7.08, 13.66], [8.07, 6.55, 14.44], [8.07, 4.9, 14.44], [8.07, 8.73, 15.99], [8.07, 7.08, 15.99], [6.72, 6.55, 16.76], [6.72, 4.9, 16.76], [6.72, 0.01, 18.31], [6.72, 7.08, 18.3], [5.37, 6.54, 19.05], [5.37, 4.9, 19.07], [8.06, 0.02, 20.66], [8.05, 7.1, 20.61], [6.72, 6.44, 21.2], [6.72, 4.89, 21.3], [6.72, 2.62, 33.44], [4.7, 4.08, 33.7], [4.7, 2.62, 31.54], [6.72, 4.08, 31.57], [6.72, 2.62, 29.59], [4.7, 4.08, 29.61], [4.7, 2.63, 27.65], [6.72, 4.09, 27.62], [6.72, 2.63, 25.72], [4.71, 4.1, 25.63], [4.75, 2.6, 23.83], [6.72, 4.05, 23.47], [2.68, 2.62, 33.44], [0.67, 4.08, 33.7], [0.67, 2.62, 31.54], [2.69, 4.08, 31.57], [2.69, 2.62, 29.59], [0.67, 4.08, 29.61], [0.67, 2.63, 27.65], [2.69, 4.11, 27.65], [2.69, 2.63, 25.81], [0.66, 4.1, 25.63], [0.63, 2.6, 23.83], [2.69, 3.92, 23.69], [6.72, 5.53, 33.44], [4.7, 6.99, 33.7], [4.7, 5.53, 31.54], [6.72, 6.99, 31.57], [6.72, 5.54, 29.59], [4.7, 6.99, 29.61], [4.71, 5.56, 27.59], [6.72, 6.99, 27.58], [6.72, 5.52, 25.58], [4.7, 6.99, 25.52], [4.6, 5.44, 23.53], [6.72, 7.02, 23.64], [2.68, 5.53, 33.44], [0.67, 6.99, 33.7], [0.67, 5.53, 31.54], [2.69, 6.99, 31.57], [2.69, 5.54, 29.59], [0.67, 6.99, 29.61], [0.66, 5.56, 27.59], [2.69, 6.99, 27.6], [2.69, 5.52, 25.65], [0.67, 6.99, 25.52], [0.78, 5.44, 23.53], [2.69, 7.0, 23.67], [6.72, 8.45, 33.44], [4.7, 1.17, 33.7], [4.7, 8.45, 31.54], [6.72, 1.17, 31.57], [6.72, 8.45, 29.59], [4.7, 1.17, 29.61], [4.71, 8.42, 27.6], [6.72, 1.16, 27.62], [6.72, 8.45, 25.6], [4.71, 1.15, 25.65], [4.61, 8.54, 23.56], [6.72, 1.16, 23.54], [2.68, 8.45, 33.44], [0.67, 1.17, 33.7], [0.67, 8.45, 31.54], [2.69, 1.17, 31.57], [2.69, 8.45, 29.59], [0.67, 1.17, 29.61], [0.66, 8.42, 27.6], [2.69, 1.15, 27.65], [2.69, 8.45, 25.66], [0.66, 1.15, 25.65], [0.77, 8.54, 23.56], [2.69, 1.32, 23.72]], "largest_force_eV_per_A": 0.075}, "run_times": ["structure search with the learned potential PET-MAD and D3 (240 atoms): 673 s on 16 vCPUs (AMD EPYC).", "r²SCAN+rVV10 potentials and edges of a bulk crystal in our DFT code (4 atoms): 3 s on 16 vCPUs (AMD EPYC).", "HSE06 band edges of a bulk crystal in our DFT code (4 atoms): 4 s on 16 vCPUs (AMD EPYC).", "r²SCAN+rVV10 relaxation of a slab in our DFT code, 3 runs (72 to 240 atoms): 75 to 454 s each on 16 vCPUs (AMD EPYC).", "r²SCAN+rVV10 single point of a slab in our DFT code, 3 runs (72 to 240 atoms): 81 to 430 s each on 16 vCPUs (AMD EPYC, Intel Xeon)."]}